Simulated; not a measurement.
{"material": "P6₃/mmc MoTe₂(0001) on P4₂/nmc ZrO₂(101)", "family": "junctions of semiconductors and insulators", "design": {"substrate": "ZrO2 P4_2/nmc", "film": "MoTe2", "fit": 1}, "method": "One abrupt interface between two stoichiometric slabs in vacuum, at 0 K, with the film strained to the substrate. Indices are on the axes of each space group's standard setting. Each crystal was relaxed beforehand in r²SCAN+rVV10 in VASP. The learned potential PET-MAD ranked its faces and endings, and with D3 chose the arrangement, and but for magnetic metals and some other magnets set the film's thinning and inner displacements and each slab's far face, which DFT holds as they are. r²SCAN+rVV10 in our DFT code (PAW, 480 eV, dipole correction) relaxed up to 6 Å on each side of the interface, and the same atoms of each slab alone, for up to three pairs of endings. The values are those of the pair with the highest work of separation less the cost of its two cuts, which is the potential's less what the bare slabs gain in DFT. Band edges are those of the unstrained bulk crystals in HSE06, plus any spin–orbit shift from r²SCAN in VASP, lined up by the atoms' potentials in each slab's middle, and followed to the interface along any field there.", "check_against_measurements": {"summary": "The valence offsets were compared with published measurements on 103 pairs, whatever face was measured, and the conduction offsets on 40, many of them derived from measured gaps. They were 0.91 and 0.93 eV off (root mean square). Half of the valence offsets were within 0.38 eV, but 19 missed by over 1 eV, and the worst by 3.9 eV. Sorted afterwards, those with a face that is said to be made neutral by a partly filled plane, or with a warning of a field, did no better than predicting no change, and those with a gap of over 6 eV were about 1.2 eV off. The work and the dipole are unchecked. About a fifth of the library was added after this comparison: most of its magnets, ordered alloys and semimetals, every crystal of over 24 atoms, and those with Pr, Nd or a noble gas.", "properties": {"valence offset": {"bar": "missed, with a mean error in a change of 0.92 eV, against a bar of 0.35 and 1.76 for predicting no change", "least_change_taken_as_resolved": "0.95 eV"}, "conduction offset": {"bar": "missed, with a mean error in a change of 0.70 eV, against a bar of 0.35 and 1.42 for predicting no change", "least_change_taken_as_resolved": "0.95 eV"}}}, "warnings": ["Nothing tests how far the two crystals would react in time, or whether this interface could be grown. Other faces, endings or oxygen contents can give very different values."], "substrate": {"formula": "ZrO2", "space_group": "P4_2/nmc", "lattice_lengths_A": [3.596, 3.596, 5.201], "face": "(101)", "cells_in_the_ending": 1, "outer_planes_before_relaxing": "O₂, Zr₂ at 0.9 Å, O₂ at 1.6 Å, O₂ at 3.1 Å", "on_the_relaxed_bare_face": "each element's outermost atom lies at a depth of 0.0 Å for O and 0.8 Å for Zr", "hse06_gap_eV": 5.69, "r2scan_rvv10_gap_without_spin_orbit_coupling_eV": 4.58, "spin_orbit_coupling_included": true, "bare_ionisation_energy_eV": 8.26, "bare_electron_affinity_eV": 2.57}, "film": {"formula": "MoTe2", "space_group": "P6_3/mmc", "lattice_lengths_A": [3.546, 3.546, 14.239], "face": "(0001)", "cells_in_the_ending": 1, "outer_planes_before_relaxing": "Te, Mo at 1.8 Å", "on_the_relaxed_bare_face": "each element's outermost atom lies at a depth of 0.0 Å for Te and 1.8 Å for Mo", "note": "The lattice lengths are the unstrained crystal's, and the bare levels the strained film's.", "hse06_gap_eV": 1.21, "r2scan_rvv10_gap_without_spin_orbit_coupling_eV": 0.9, "spin_orbit_coupling_included": true, "bare_ionisation_energy_eV": 5.21, "bare_electron_affinity_eV": 4.0}, "fit": "2 cells of MoTe₂(0001) on 1 of ZrO₂(101), with [11-20] along [010], in 22.7 Å² and 66 atoms; the film is strained by +3.0% and +1.4% in the plane and −1.4% along its normal", "values": {"valence_offset_eV": 2.55, "conduction_offset_eV": -1.93, "work_of_separation_J_per_m2": 0.51, "shortest_distance_across_A": 3.26, "interface_dipole_eV": -0.5, "alignment": "straddling (type I), with the lower conduction edge in MoTe₂ and the higher valence edge in MoTe₂"}, "standard_errors": {}, "definitions": {"valence_offset_eV": "The film's valence edge less the substrate's.", "conduction_offset_eV": "The film's conduction edge less the substrate's.", "work_of_separation_J_per_m2": "The energy to part the interface into two relaxed slabs, with the film still strained.", "shortest_distance_across_A": "The shortest distance between an atom of the substrate and one of the film.", "interface_dipole_eV": "How far joining raises the film's levels against the substrate's, from where a common vacuum level puts them."}, "search": ["the learned potential PET-MAD, with D3's dispersion, relaxed 32 placings, and has a work of separation of 0.57 J/m² for this one", "ZrO₂ ends, before relaxing and in one cell of its face, in O₂, Zr₂ at 0.9 Å, O₂ at 1.6 Å, O₂ at 3.1 Å", "MoTe₂ ends, before relaxing and in one cell of its face, in Te, Mo at 1.8 Å"], "other_endings": [], "bonding": "shortest distance across 3.26 Å (Te–O, the film's atom first); contacts within 1.17 times their covalent radii and 0.7 Å of both atoms' shortest: Te–Zr 8.8 per nm² at 3.43–3.49 Å", "structure": {"cell_A": [[3.596, 0.0, 0.0], [0.0, 6.323, 0.0], [0.0, 0.0, 60.48]], "symbols": "O O Zr Zr O O O O Zr Zr O O O O Zr Zr O O O O Zr Zr O O O O Zr Zr O O O O Zr Zr O O O O Zr Zr O O Te Mo Te Te Mo Te Te Mo Te Te Mo Te Te Mo Te Te Mo Te Te Mo Te Te Mo Te", "substrate_atoms": 42, "positions_from_the_learned_potential_A": [[1.78, 5.76, 7.04], [0.0, 2.26, 7.26], [0.02, 4.58, 7.99], [1.79, 1.31, 7.87], [1.8, 3.7, 8.56], [3.59, 0.11, 8.82], [1.79, 1.54, 9.96], [0.0, 4.3, 10.22], [0.0, 0.29, 10.87], [1.8, 3.41, 10.82], [1.8, 5.74, 11.44], [3.59, 2.17, 11.72], [1.8, 3.61, 12.91], [0.0, 0.02, 13.2], [0.0, 2.33, 13.79], [1.8, 5.49, 13.79], [1.8, 1.47, 14.39], [0.0, 4.21, 14.68], [1.8, 5.66, 15.86], [0.0, 2.07, 16.16], [0.0, 4.37, 16.75], [1.8, 1.21, 16.75], [1.8, 3.52, 17.34], [0.0, 6.25, 17.64], [1.8, 1.38, 18.82], [0.0, 4.11, 19.12], [0.0, 0.09, 19.71], [1.8, 3.26, 19.71], [1.8, 5.56, 20.3], [0.0, 1.97, 20.6], [1.8, 3.41, 21.78], [3.59, 6.17, 22.07], [3.59, 2.16, 22.67], [1.79, 5.29, 22.63], [1.79, 1.29, 23.3], [0.0, 4.04, 23.53], [1.8, 5.47, 24.69], [3.59, 1.9, 24.97], [3.59, 4.26, 25.61], [1.79, 1.02, 25.52], [1.8, 3.33, 26.23], [3.59, 6.14, 26.45], [3.59, 2.12, 53.44], [1.79, 1.06, 51.67], [3.59, 2.11, 49.9], [1.79, 1.04, 46.52], [3.59, 2.1, 44.75], [1.79, 1.04, 42.98], [3.59, 2.1, 39.51], [1.79, 1.05, 37.73], [3.59, 2.11, 35.96], [1.78, 1.03, 32.6], [3.58, 2.09, 30.83], [1.78, 1.04, 29.06], [1.8, 5.28, 53.44], [3.59, 4.22, 51.67], [1.79, 5.28, 49.9], [3.59, 4.2, 46.52], [1.79, 5.26, 44.75], [3.59, 4.2, 42.98], [1.79, 5.27, 39.51], [3.59, 4.21, 37.73], [1.79, 5.27, 35.96], [3.58, 4.2, 32.59], [1.78, 5.26, 30.82], [3.58, 4.19, 29.07]], "relaxed_positions_A": [[1.78, 5.76, 7.04], [0.0, 2.26, 7.26], [0.02, 4.58, 7.99], [1.79, 1.31, 7.87], [1.8, 3.7, 8.56], [3.59, 0.11, 8.82], [1.79, 1.54, 9.96], [0.0, 4.3, 10.22], [0.0, 0.29, 10.87], [1.8, 3.41, 10.82], [1.8, 5.74, 11.44], [3.59, 2.17, 11.72], [1.8, 3.61, 12.91], [0.0, 0.02, 13.2], [0.0, 2.33, 13.79], [1.8, 5.49, 13.79], [1.8, 1.47, 14.39], [0.0, 4.21, 14.68], [1.8, 5.66, 15.86], [0.0, 2.07, 16.16], [0.0, 4.37, 16.75], [1.8, 1.21, 16.75], [1.8, 3.52, 17.34], [0.0, 6.25, 17.64], [1.8, 1.38, 18.82], [0.0, 4.11, 19.12], [0.0, 0.09, 19.71], [1.8, 3.26, 19.71], [1.8, 5.56, 20.3], [0.0, 1.97, 20.6], [1.8, 3.41, 21.78], [3.6, 6.17, 22.06], [3.59, 2.17, 22.68], [1.8, 5.3, 22.64], [1.8, 1.28, 23.28], [-0.0, 4.05, 23.54], [1.8, 5.47, 24.7], [3.6, 1.9, 24.95], [3.59, 4.27, 25.61], [1.8, 1.03, 25.53], [1.8, 3.32, 26.21], [3.59, 6.15, 26.45], [3.59, 2.12, 53.51], [1.79, 1.06, 51.74], [3.59, 2.11, 49.97], [1.78, 1.04, 46.6], [3.58, 2.1, 44.82], [1.78, 1.04, 43.05], [3.58, 2.1, 39.58], [1.78, 1.05, 37.8], [3.58, 2.11, 36.03], [1.8, 1.01, 32.56], [3.6, 2.07, 30.79], [1.8, 1.02, 29.02], [1.79, 5.28, 53.51], [3.59, 4.22, 51.74], [1.79, 5.28, 49.97], [3.58, 4.2, 46.6], [1.78, 5.26, 44.82], [3.58, 4.2, 43.05], [1.78, 5.27, 39.58], [3.58, 4.21, 37.8], [1.78, 5.27, 36.03], [3.6, 4.18, 32.55], [1.8, 5.24, 30.78], [3.6, 4.16, 29.04]], "largest_force_eV_per_A": 0.058}, "run_times": ["structure search with the learned potential PET-MAD and D3 (66 atoms): 151 s on 16 vCPUs (AMD EPYC).", "r²SCAN+rVV10 potentials and edges of a bulk crystal in our DFT code, 2 runs (6 atoms): 4 s each on 16 vCPUs (AMD EPYC).", "HSE06 band edges of a bulk crystal in our DFT code, 2 runs (6 atoms): 6 to 31 s each on 16 vCPUs (AMD EPYC, Intel Xeon).", "r²SCAN+rVV10 relaxation of a slab in our DFT code, 3 runs (24 to 66 atoms): 53 to 251 s each on 16 vCPUs (AMD EPYC).", "r²SCAN+rVV10 single point of a slab in our DFT code, 3 runs (24 to 66 atoms): 13 to 91 s each on 16 vCPUs (AMD EPYC, Intel Xeon)."]}